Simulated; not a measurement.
{"title": "Ordered monolayers of R–CH=CH₂ (R = ethyl) on Ge(100)-(2×1), with one H on each dimer atom", "method": "Plane-wave PAW DFT in VASP 6.6.1, at 0 K with no vibrations. rev-vdW-DF2 relaxed the structures, and r²SCAN+rVV10, optB88-vdW and BEEF-vdW are single points on those. The three vdW-DFs use VASP's recommended PAW datasets at 500 eV, and r²SCAN+rVV10 harder ones at 600 eV. The single points have real-space projectors, a dipole correction and on a metal a finer mesh of k-points than the relaxations. Smearing is Gaussian, of 0.15 eV on a metal and otherwise 0.03, and energies are extrapolated to none. At each density, rigid molecules with extended chains were packed from random starts, the learned potential PET-MAD-S with D3 relaxed and varied the best of those, and DFT relaxed the lowest few. The free molecule is the lowest of up to four conformers, with its chain extended.", "known_errors": "This kind of calculation missed our marks against measured monolayers, each of which was compared at its measured density, or else at the one with the lowest energy per molecule. For 33 layers the change of work function was off by 0.5 to 0.6 eV (69 to 87%, by the functional), mostly too negative, which is about as poor as guessing one value. Only 8 of those were measured from a clean face, and there rev-vdW-DF2 was off by 0.4 eV (56%). The tilts of 22 were off by 23° (109%), mostly too large. The thicknesses of 13 were off by 18%, and the densities of 18 by 19%, both mostly too small. The energies are unchecked. A second, harder search of 55 random layers found a packing over 0.1 eV lower for 3 of them, by up to 0.3 eV (16%). It moved their changes of work function, which depend strongly on the packing, by about 0.14 eV (12%) on average, and by up to 1.6 eV. Finer k-points moved 16 layers' energies by at most 0.02 eV (0.3% on average). The layer is a perfect crystal with at most three molecules in its cell, on a flat face. So small a cell can space the heads unevenly, which overstates a layer's crowding. A real layer has disordered chains, domains and pinholes, and may rebuild the face, as thiolates do on Cu, Ag and Au by binding adatoms. The search started from the stated form of the head, with acidic protons free to move, so another form may be lower. No barrier to forming the layer, or to its falling apart, was calculated. The energies leave out the entropy that a gas loses on binding, and any solvent, so they don't by themselves say which density forms. ", "face": {"name": "Ge(100)-(2×1), with one H on each dimer atom", "made": "The slab was cut from the bulk crystal, with 7 atomic layers and an H-capped back. The lowest 2 layers and their H are held. It keeps the lattice constants of r²SCAN+rVV10, and was relaxed again in each layer's own cell."}, "molecule": {"formula": "C₄H₈", "smiles": "C=CCC", "R": "ethyl"}, "equation": "Ge–H* + R–CH=CH₂ → Ge–CH₂CH₂R*", "notation": "* marks what is on the face, and a negative energy is downhill from the clean face and the gas. A tilt is from the face's normal, and the thickness runs from the clean face's highest atom to each molecule's highest, both other than H, and is averaged over the cell's molecules. The change of work function is that of the vacuum level over the face, against that under the slab. It leaves out band bending.", "layers": [{"molecules_per_nm²": 3.13, "area_per_molecule_Å²": 32.0, "molecules_in_the_cell": 1, "k_points": "2×4", "energy_of_the_equation_per_molecule_eV": {"rev-vdW-DF2": -1.47, "r²SCAN+rVV10": -1.6, "optB88-vdW": -1.55, "BEEF-vdW": -1.24}, "energy_per_area_in_rev-vdW-DF2_eV_per_nm²": -4.6, "change_of_work_function_eV": {"rev-vdW-DF2": -0.65, "r²SCAN+rVV10": -0.65, "optB88-vdW": -0.66, "BEEF-vdW": -0.67}, "thickness_Å": 3.9, "each_molecule's_bonds_to_the_face_Å": ["C–Ge 2.00"], "packings_relaxed_with_the_potential": 69, "DFT's_other_packings_above_it_eV_per_molecule": [0.09, 0.14]}], "structure_of_one_layer": {"molecules_per_nm²": 3.13, "cell_Å": [[5.657, -5.657, 0.0], [2.828, 2.828, 0.0], [0.0, 0.0, 36.0]], "atoms_Å": ["Ge 2.83 0.00 1.94 held", "H 1.98 -0.85 1.01 held", "H 3.68 0.85 1.01 held", "Ge 5.66 -2.83 1.94 held", "H 4.81 -3.67 1.00 held", "H 6.50 -1.98 1.00 held", "Ge 4.24 -1.41 3.35 held", "Ge 1.41 1.41 3.35 held", "Ge 2.85 -2.85 4.80", "Ge 5.64 -5.64 4.80", "Ge 4.24 -4.24 6.32", "Ge 1.42 -1.41 6.17", "Ge 5.65 -2.82 7.82", "Ge 2.84 -0.00 7.58", "Ge 1.47 1.33 9.14", "Ge 4.17 -1.33 9.18", "Ge 0.52 -0.55 10.42", "H 2.98 2.64 11.89", "Ge 5.14 0.53 10.49", "C 5.63 0.27 12.41", "C 6.96 -0.44 12.64", "C 7.39 -0.43 14.11", "C 8.73 -1.11 14.36", "H 4.79 -0.27 12.89", "H 5.64 1.29 12.84", "H 6.90 -1.48 12.27", "H 7.75 0.05 12.03", "H 7.43 0.62 14.46", "H 6.60 -0.91 14.72", "H 9.52 -0.67 13.73", "H 9.05 -1.01 15.41", "H 8.69 -2.18 14.12"]}, "run_times": ["rev-vdW-DF2 relaxation of a molecule in VASP, with the learned potential PET-MAD-S choosing the steps, 2 runs (12 atoms): 174 to 209 s each on 32 vCPUs (AMD EPYC).", "single points of a molecule in VASP, in rev-vdW-DF2, optB88-vdW, BEEF-vdW (12 atoms): 197 s on 32 vCPUs (AMD EPYC).", "single points of a molecule in VASP, in r²SCAN+rVV10 (12 atoms): 219 s on 32 vCPUs (AMD EPYC).", "search over packings with the learned potential PET-MAD-S and D3 (32 atoms): 181 s on 16 vCPUs (AMD EPYC).", "rev-vdW-DF2 relaxation in VASP, with the learned potential PET-MAD-S choosing the steps, 5 runs (20 to 32 atoms): 394 to 737 s each on 16 vCPUs (AMD EPYC, Intel Xeon).", "single points in VASP, in rev-vdW-DF2, optB88-vdW, BEEF-vdW, 2 runs (20 to 32 atoms): 712 to 998 s each on 16 vCPUs (AMD EPYC).", "single points in VASP, in r²SCAN+rVV10, 2 runs (20 to 32 atoms): 435 to 439 s each on 32 vCPUs (AMD EPYC, Intel Xeon).", "single points in VASP, in rev-vdW-DF2, with spin (32 atoms): 426 s on 16 vCPUs (AMD EPYC)."]}